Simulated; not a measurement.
{"material": "Fddd Ag₂SO₄(001) on R-3m YOF(0001)", "family": "junctions of semiconductors and insulators", "design": {"substrate": "YOF", "film": "Ag2SO4", "fit": 1}, "method": "One abrupt interface between two stoichiometric slabs in vacuum, at 0 K, with the film strained to the substrate. Indices are on the axes of each space group's standard setting. Each crystal was relaxed beforehand in r²SCAN+rVV10 in VASP. The learned potential PET-MAD ranked its faces and endings, and with D3 chose the arrangement, and but for magnetic metals and some other magnets set the film's thinning and inner displacements and each slab's far face, which DFT holds as they are. r²SCAN+rVV10 in our DFT code (PAW, 480 eV, dipole correction) relaxed up to 6 Å on each side of the interface, and the same atoms of each slab alone, for up to three pairs of endings. The values are those of the pair with the highest work of separation less the cost of its two cuts, which is the potential's less what the bare slabs gain in DFT. Band edges are those of the unstrained bulk crystals in HSE06, plus any spin–orbit shift from r²SCAN in VASP, lined up by the atoms' potentials in each slab's middle, and followed to the interface along any field there.", "check_against_measurements": {"summary": "The valence offsets were compared with published measurements on 103 pairs, whatever face was measured, and the conduction offsets on 40, many of them derived from measured gaps. They were 0.91 and 0.93 eV off (root mean square). Half of the valence offsets were within 0.38 eV, but 19 missed by over 1 eV, and the worst by 3.9 eV. Sorted afterwards, those with a face that is said to be made neutral by a partly filled plane, or with a warning of a field, did no better than predicting no change, and those with a gap of over 6 eV were about 1.2 eV off. The work and the dipole are unchecked. About a fifth of the library was added after this comparison: most of its magnets, ordered alloys and semimetals, every crystal of over 24 atoms, and those with Pr, Nd or a noble gas.", "properties": {"valence offset": {"bar": "missed, with a mean error in a change of 0.92 eV, against a bar of 0.35 and 1.76 for predicting no change", "least_change_taken_as_resolved": "0.95 eV"}, "conduction offset": {"bar": "missed, with a mean error in a change of 0.70 eV, against a bar of 0.35 and 1.42 for predicting no change", "least_change_taken_as_resolved": "0.95 eV"}}}, "known_limit": "Our DFT code often warns that a k-mesh, which is shifted off Γ, lacks the crystal's symmetry. For 107 bulk crystals with that warning, the HSE06 gaps were within 0.1 eV of VASP's. Its effect on the slabs is untested.", "warnings": ["Nothing tests how far the two crystals would react in time, or whether this interface could be grown. Other faces, endings or oxygen contents can give very different values."], "caution": "Some of these results are doubtful; see the notes after them.", "substrate": {"formula": "YOF", "space_group": "R-3m", "lattice_lengths_A": [3.786, 3.786, 18.832], "face": "(0001)", "cells_in_the_ending": 1, "outer_planes_before_relaxing": "F, Y at 1.0 Å, O at 1.6 Å", "on_the_relaxed_bare_face": "each element's outermost atom lies at a depth of 0.0 Å for F, 1.1 Å for Y and 1.6 Å for O", "hse06_gap_eV": 6.66, "r2scan_rvv10_gap_without_spin_orbit_coupling_eV": 5.47, "spin_orbit_coupling_included": true, "bare_ionisation_energy_eV": 7.53, "bare_electron_affinity_eV": 0.87}, "film": {"formula": "Ag2SO4", "space_group": "Fddd", "lattice_lengths_A": [5.774, 10.155, 12.617], "face": "(001)", "cells_in_the_ending": 1, "outer_planes_before_relaxing": "O₂, Ag₂S at 0.9 Å, O₂ at 1.7 Å", "on_the_relaxed_bare_face": "each element's outermost atom lies at a depth of 0.0 Å for O, 0.9 Å for S and 1.0 Å for Ag", "note": "The lattice lengths are the unstrained crystal's, and the bare levels the strained film's.", "hse06_gap_eV": 3.16, "r2scan_rvv10_gap_without_spin_orbit_coupling_eV": 1.77, "spin_orbit_coupling_included": true, "bare_ionisation_energy_eV": 7.17, "bare_electron_affinity_eV": 4.01}, "fit": "3 cells of Ag₂SO₄(001) on 7 of YOF(0001), with [310] along [41-50], in 86.9 Å² and 252 atoms; the film is strained by +0.2% and −1.4% in the plane and +0.9% along its normal", "values": {"valence_offset_eV": 0.77, "conduction_offset_eV": -2.72, "work_of_separation_J_per_m2": 0.54, "shortest_distance_across_A": 2.28, "interface_dipole_eV": 0.41, "alignment": "straddling (type I), with the lower conduction edge in Ag₂SO₄ and the higher valence edge in Ag₂SO₄"}, "standard_errors": {}, "definitions": {"valence_offset_eV": "The film's valence edge less the substrate's.", "conduction_offset_eV": "The film's conduction edge less the substrate's.", "work_of_separation_J_per_m2": "The energy to part the interface into two relaxed slabs, with the film still strained.", "shortest_distance_across_A": "The shortest distance between an atom of the substrate and one of the film.", "interface_dipole_eV": "How far joining raises the film's levels against the substrate's, from where a common vacuum level puts them."}, "search": ["the learned potential PET-MAD, with D3's dispersion, relaxed 32 placings, and has a work of separation of 0.56 J/m² for this one", "YOF ends, before relaxing and in one cell of its face, in F, Y at 1.0 Å, O at 1.6 Å", "Ag₂SO₄ ends, before relaxing and in one cell of its face, in O₂, Ag₂S at 0.9 Å, O₂ at 1.7 Å"], "other_endings": [], "bonding": "shortest distance across 2.28 Å (Ag–F, the film's atom first); contacts within 1.17 times their covalent radii and 0.7 Å of both atoms' shortest: Ag–F 1.2 per nm² at 2.28 Å, O–Y 3.5 per nm² at 2.46–2.65 Å, Ag–Y 1.2 per nm² at 3.57 Å", "structure": {"cell_A": [[-1.893, 9.836, 0.0], [-7.572, -6.558, 0.0], [0.0, 0.0, 50.4]], "symbols": "F Y O O Y F F Y O O Y F F Y O O Y F F Y O O Y F F Y O O Y F F Y O O Y F F Y O O Y F F Y O O Y F F Y O O Y F F Y O O Y F F Y O O Y F F Y O O Y F F Y O O Y F F Y O O Y F F Y O O Y F F Y O O Y F F Y O O Y F F Y O O Y F F Y O O Y F F Y O O Y F F Y O O Y F O O Ag Ag S O O O O Ag Ag S O O O O Ag Ag S O O O O Ag Ag S O O O O Ag Ag S O O O O Ag Ag S O O O O Ag Ag S O O O O Ag Ag S O O O O Ag Ag S O O O O Ag Ag S O O O O Ag Ag S O O O O Ag Ag S O O O O Ag Ag S O O O O Ag Ag S O O O O Ag Ag S O O O O Ag Ag S O O O O Ag Ag S O O O O Ag Ag S O O", "substrate_atoms": 126, "positions_from_the_learned_potential_A": [[-3.78, -2.18, 6.73], [-5.68, -1.09, 7.79], [-5.68, -3.28, 8.36], [-5.68, -1.09, 10.05], [-7.57, 0.0, 10.61], [-3.79, -2.19, 11.67], [-3.79, -0.0, 13.02], [-3.79, -2.19, 14.07], [-5.68, -1.09, 14.63], [-3.79, -2.19, 16.34], [-5.68, -1.09, 16.9], [-5.68, -3.28, 17.94], [-5.67, -1.1, 19.33], [-7.58, 0.0, 20.42], [-3.78, -2.19, 20.98], [-3.81, -0.0, 22.63], [-3.77, -2.19, 23.23], [-5.58, -1.11, 24.38], [-5.68, 1.1, 6.73], [-7.57, 2.19, 7.79], [-7.57, 0.0, 8.36], [-7.57, 2.19, 10.05], [-0.0, 0.0, 10.61], [-5.68, 1.09, 11.67], [-5.68, 3.28, 13.02], [-5.68, 1.09, 14.07], [-7.57, 2.19, 14.63], [-5.68, 1.09, 16.34], [-7.57, 2.19, 16.9], [-7.57, 0.0, 17.94], [-7.57, 2.19, 19.33], [-1.89, 9.82, 20.35], [-5.7, 1.07, 20.96], [-5.71, 3.22, 22.63], [-5.64, 1.08, 23.28], [-7.76, 2.51, 24.43], [-1.89, 1.1, 6.73], [-3.79, 2.19, 7.79], [-3.78, 0.0, 8.36], [-3.79, 2.19, 10.05], [-5.68, 3.28, 10.61], [-1.89, 1.09, 11.67], [-1.89, 3.28, 13.02], [-1.89, 1.09, 14.07], [-3.79, 2.19, 14.63], [-1.89, 1.09, 16.34], [-3.79, 2.19, 16.9], [-3.79, 0.0, 17.94], [-3.81, 2.19, 19.34], [-5.69, 3.26, 20.38], [-1.91, 1.08, 20.88], [-1.84, 3.27, 22.56], [-1.9, 1.1, 23.11], [-3.67, 2.3, 24.18], [-3.78, 4.38, 6.73], [-5.68, 5.46, 7.79], [-5.68, 3.28, 8.36], [-5.68, 5.47, 10.05], [-5.68, -3.28, 10.61], [-3.79, 4.37, 11.67], [-3.79, 6.56, 13.02], [-3.79, 4.37, 14.07], [-5.68, 5.46, 14.63], [-3.79, 4.37, 16.34], [-5.68, 5.46, 16.9], [-5.68, 3.28, 17.94], [-5.68, 5.48, 19.34], [-5.68, -3.26, 20.39], [-3.8, 4.38, 20.93], [-3.75, 6.59, 22.67], [-3.77, 4.36, 23.14], [-5.62, 5.35, 24.15], [-7.57, 4.38, 6.73], [-7.57, -4.37, 7.79], [-9.46, 3.28, 8.36], [-7.57, -4.37, 10.05], [-1.89, 3.28, 10.61], [-7.57, 4.37, 11.67], [-5.68, -3.28, 13.02], [-7.57, 4.37, 14.07], [-7.57, -4.37, 14.63], [-7.57, 4.37, 16.34], [-7.57, -4.37, 16.9], [-9.47, 3.28, 17.94], [-7.57, -4.35, 19.34], [-1.87, 3.29, 20.35], [-7.57, 4.39, 20.93], [-5.69, -3.25, 22.68], [-7.59, 4.4, 23.17], [-7.67, -4.57, 24.24], [-7.57, -2.18, 6.73], [-1.89, 5.46, 7.79], [-1.89, 3.28, 8.36], [-1.89, 5.47, 10.05], [-3.79, 6.56, 10.61], [-7.57, -2.19, 11.67], [-7.57, -0.0, 13.02], [-7.57, -2.19, 14.07], [-1.89, 5.46, 14.63], [-7.57, -2.19, 16.34], [-1.89, 5.46, 16.9], [-1.89, 3.28, 17.94], [-1.89, 5.46, 19.33], [-3.78, 6.57, 20.39], [-7.55, -2.14, 20.98], [-7.59, 0.03, 22.81], [-7.59, -2.2, 23.29], [-1.98, 5.17, 24.35], [-1.89, 7.65, 6.73], [-1.89, -1.09, 7.79], [-3.78, 6.56, 8.36], [-1.89, -1.09, 10.05], [-3.79, 0.0, 10.61], [-1.89, 7.65, 11.67], [-1.89, 9.84, 13.02], [-1.89, 7.65, 14.07], [-1.89, -1.09, 14.63], [-1.89, 7.65, 16.34], [-1.89, -1.09, 16.9], [-3.79, 6.56, 17.94], [-1.9, -1.11, 19.33], [-3.81, -0.01, 20.37], [-1.88, 7.63, 20.94], [-1.9, 9.81, 22.56], [-1.92, 7.71, 23.28], [-1.91, -0.91, 24.28], [-8.85, 1.42, 43.67], [-6.44, 1.03, 43.66], [-4.54, 0.16, 42.68], [-1.3, -1.03, 42.69], [-7.65, 1.21, 42.83], [-7.44, 2.42, 41.95], [-7.87, -0.01, 41.98], [-5.02, 0.56, 40.32], [-2.74, 8.43, 40.32], [-8.01, 2.77, 39.57], [-7.33, -0.34, 39.59], [-2.93, 7.23, 39.47], [-1.73, 7.06, 38.62], [-6.03, 1.93, 38.61], [-6.97, -0.8, 37.16], [-8.36, 3.23, 37.16], [-6.34, 2.37, 36.27], [-1.42, 6.62, 36.27], [-0.1, 0.12, 36.31], [-5.59, 0.23, 35.45], [-2.19, 8.75, 35.45], [-6.92, 2.74, 33.95], [-8.42, -0.32, 33.96], [-6.15, 0.6, 33.13], [-1.61, 8.38, 33.14], [-2.93, -0.43, 33.1], [-1.73, -0.6, 32.25], [-4.13, -0.25, 32.24], [-8.88, 1.46, 30.75], [-6.47, 1.26, 30.72], [-4.39, 0.03, 29.96], [-1.46, -1.06, 29.88], [-7.69, 1.32, 29.88], [-7.59, 2.53, 28.98], [-7.84, 0.11, 29.04], [-5.3, 0.88, 28.01], [-3.11, 8.31, 27.53], [-7.93, 2.72, 26.73], [-7.41, -0.28, 26.65], [-2.97, 7.11, 26.67], [-1.86, 7.42, 25.71], [-5.81, 1.46, 25.75], [-3.17, 2.51, 43.67], [-0.76, 2.12, 43.66], [-6.43, -5.3, 42.68], [-5.08, 3.34, 42.69], [-1.97, 2.31, 42.83], [-1.77, 3.51, 41.95], [-2.19, 1.09, 41.98], [-6.92, -4.91, 40.32], [-4.64, 2.96, 40.32], [-2.33, 3.86, 39.57], [-1.65, 0.75, 39.59], [-4.83, 1.76, 39.47], [-3.62, 1.59, 38.62], [-7.92, -3.53, 38.61], [-1.29, 0.29, 37.16], [-2.68, 4.32, 37.16], [-8.24, -3.1, 36.27], [-3.31, 1.15, 36.27], [-3.88, 4.49, 36.31], [-7.48, -5.24, 35.45], [-4.08, 3.29, 35.45], [-1.24, 3.83, 33.95], [-2.74, 0.77, 33.96], [-0.47, 1.69, 33.13], [-3.51, 2.91, 33.14], [-6.72, 3.94, 33.1], [-5.52, 3.78, 32.25], [-7.92, 4.12, 32.24], [-3.21, 2.43, 30.72], [-0.8, 2.24, 30.77], [-6.46, -5.25, 29.82], [-5.13, 3.35, 29.81], [-1.99, 2.32, 29.87], [-1.86, 3.51, 29.0], [-2.09, 1.1, 29.03], [-7.22, -4.54, 27.39], [-4.31, 2.88, 27.05], [-2.23, 3.62, 26.46], [-1.3, 0.69, 26.62], [-4.73, 1.46, 26.79], [-3.58, 0.66, 26.31], [-7.6, -2.6, 25.92], [-5.06, -2.95, 43.67], [-4.55, 6.49, 43.66], [-2.64, 5.63, 42.68], [-6.98, -2.12, 42.69], [-3.87, -3.16, 42.83], [-3.66, -1.95, 41.95], [-5.98, 5.46, 41.98], [-3.13, 6.02, 40.32], [-6.53, -2.5, 40.32], [-4.22, -1.61, 39.57], [-5.44, 5.13, 39.59], [-6.72, -3.7, 39.47], [-5.52, -3.87, 38.62], [-4.13, 7.4, 38.61], [-5.08, 4.66, 37.16], [-4.57, -1.14, 37.16], [-2.56, -2.0, 36.27], [-5.2, -4.31, 36.27], [-5.78, -0.97, 36.31], [-3.69, 5.69, 35.45], [-5.97, -2.18, 35.45], [-3.13, -1.63, 33.95], [-6.53, 5.14, 33.96], [-4.26, 6.06, 33.13], [-5.4, -2.55, 33.14], [-1.04, 5.04, 33.1], [-7.41, -1.69, 32.25], [-2.24, 5.21, 32.24], [-5.09, -3.11, 30.76], [-4.59, 6.3, 30.79], [-2.55, 5.66, 29.84], [-7.14, -2.05, 29.9], [-3.88, -3.29, 29.92], [-3.62, -2.08, 29.11], [-5.98, 5.37, 29.02], [-2.59, 5.92, 27.46], [-6.1, -2.43, 27.78], [-4.07, -1.57, 26.76], [-5.55, 4.77, 26.62], [-6.59, -3.36, 26.74], [-5.49, -3.81, 25.87], [-4.23, 6.82, 25.96]], "relaxed_positions_A": [[-3.78, -2.18, 6.73], [-5.68, -1.09, 7.79], [-5.68, -3.28, 8.36], [-5.68, -1.09, 10.05], [-7.57, 0.0, 10.61], [-3.79, -2.19, 11.67], [-3.79, 0.0, 13.02], [-3.79, -2.19, 14.07], [-5.68, -1.09, 14.63], [-3.79, -2.19, 16.34], [-5.68, -1.09, 16.9], [-5.68, -3.28, 17.94], [-5.67, -1.1, 19.31], [-7.58, 0.0, 20.41], [-3.78, -2.2, 20.97], [-3.81, -0.01, 22.62], [-3.77, -2.19, 23.22], [-5.57, -1.11, 24.37], [-5.68, 1.1, 6.73], [-7.57, 2.19, 7.79], [-7.57, 0.0, 8.36], [-7.57, 2.19, 10.05], [-0.0, 0.0, 10.61], [-5.68, 1.09, 11.67], [-5.68, 3.28, 13.02], [-5.68, 1.09, 14.07], [-7.57, 2.19, 14.63], [-5.68, 1.09, 16.34], [-7.57, 2.19, 16.9], [-7.57, 0.0, 17.94], [-7.57, 2.19, 19.32], [-1.89, 9.81, 20.33], [-5.7, 1.06, 20.95], [-5.72, 3.22, 22.62], [-5.63, 1.08, 23.26], [-7.78, 2.52, 24.45], [-1.89, 1.1, 6.73], [-3.79, 2.19, 7.79], [-3.78, 0.0, 8.36], [-3.79, 2.19, 10.05], [-5.68, 3.28, 10.61], [-1.89, 1.09, 11.67], [-1.89, 3.28, 13.02], [-1.89, 1.09, 14.07], [-3.79, 2.19, 14.63], [-1.89, 1.09, 16.34], [-3.79, 2.19, 16.9], [-3.79, 0.0, 17.94], [-3.81, 2.19, 19.32], [-5.69, 3.26, 20.37], [-1.91, 1.08, 20.87], [-1.83, 3.27, 22.54], [-1.9, 1.09, 23.09], [-3.66, 2.29, 24.16], [-3.78, 4.38, 6.73], [-5.68, 5.46, 7.79], [-5.68, 3.28, 8.36], [-5.68, 5.47, 10.05], [-5.68, -3.28, 10.61], [-3.79, 4.37, 11.67], [-3.79, 6.56, 13.02], [-3.79, 4.37, 14.07], [-5.68, 5.46, 14.63], [-3.79, 4.37, 16.34], [-5.68, 5.46, 16.9], [-5.68, 3.28, 17.94], [-5.68, 5.47, 19.32], [-5.68, -3.26, 20.38], [-3.8, 4.37, 20.92], [-3.75, 6.59, 22.66], [-3.77, 4.35, 23.12], [-5.62, 5.34, 24.15], [-7.57, 4.38, 6.73], [-7.57, -4.37, 7.79], [-9.46, 3.28, 8.36], [-7.57, -4.37, 10.05], [-1.89, 3.28, 10.61], [-7.57, 4.37, 11.67], [-5.68, -3.28, 13.02], [-7.57, 4.37, 14.07], [-7.57, -4.37, 14.63], [-7.57, 4.37, 16.34], [-7.57, -4.37, 16.9], [-9.47, 3.28, 17.94], [-7.57, -4.35, 19.32], [-1.87, 3.29, 20.34], [-7.57, 4.39, 20.91], [-5.69, -3.26, 22.67], [-7.59, 4.4, 23.15], [-7.67, -4.59, 24.24], [-7.57, -2.18, 6.73], [-1.89, 5.46, 7.79], [-1.89, 3.28, 8.36], [-1.89, 5.47, 10.05], [-3.79, 6.56, 10.61], [-7.57, -2.19, 11.67], [-7.57, 0.0, 13.02], [-7.57, -2.19, 14.07], [-1.89, 5.46, 14.63], [-7.57, -2.19, 16.34], [-1.89, 5.46, 16.9], [-1.89, 3.28, 17.94], [-1.89, 5.46, 19.32], [-3.78, 6.57, 20.37], [-7.55, -2.14, 20.96], [-7.59, 0.03, 22.8], [-7.59, -2.21, 23.27], [-1.99, 5.15, 24.34], [-1.89, 7.65, 6.73], [-1.89, -1.09, 7.79], [-3.78, 6.56, 8.36], [-1.89, -1.09, 10.05], [-3.79, 0.0, 10.61], [-1.89, 7.65, 11.67], [-1.89, 9.84, 13.02], [-1.89, 7.65, 14.07], [-1.89, -1.09, 14.63], [-1.89, 7.65, 16.34], [-1.89, -1.09, 16.9], [-3.79, 6.56, 17.94], [-1.9, -1.12, 19.31], [-3.81, -0.01, 20.36], [-1.88, 7.63, 20.93], [-1.9, 9.81, 22.54], [-1.92, 7.71, 23.26], [-1.9, -0.91, 24.28], [-8.85, 1.41, 43.61], [-6.44, 1.02, 43.6], [-4.54, 0.15, 42.62], [-1.3, -1.04, 42.63], [-7.66, 1.21, 42.77], [-7.45, 2.41, 41.89], [-7.88, -0.02, 41.92], [-5.03, 0.55, 40.26], [-2.75, 8.42, 40.26], [-8.01, 2.76, 39.52], [-7.34, -0.35, 39.53], [-2.94, 7.22, 39.41], [-1.74, 7.05, 38.56], [-6.03, 1.92, 38.55], [-6.98, -0.81, 37.1], [-8.36, 3.22, 37.1], [-6.35, 2.36, 36.21], [-1.42, 6.61, 36.21], [-0.1, 0.11, 36.25], [-5.59, 0.22, 35.39], [-2.19, 8.74, 35.39], [-6.92, 2.73, 33.89], [-8.43, -0.33, 33.9], [-6.15, 0.59, 33.07], [-1.62, 8.37, 33.08], [-2.94, -0.44, 33.04], [-1.74, -0.6, 32.19], [-4.14, -0.26, 32.18], [-8.89, 1.46, 30.73], [-6.48, 1.27, 30.7], [-4.4, 0.05, 29.92], [-1.46, -1.06, 29.85], [-7.69, 1.33, 29.86], [-7.61, 2.54, 28.96], [-7.83, 0.11, 29.03], [-5.3, 0.89, 27.99], [-3.11, 8.31, 27.52], [-7.91, 2.69, 26.71], [-7.41, -0.26, 26.65], [-2.96, 7.11, 26.66], [-1.85, 7.41, 25.7], [-5.79, 1.44, 25.72], [-3.17, 2.5, 43.61], [-0.76, 2.11, 43.6], [-6.43, -5.31, 42.62], [-5.09, 3.33, 42.63], [-1.98, 2.3, 42.77], [-1.77, 3.5, 41.89], [-2.2, 1.08, 41.92], [-6.92, -4.92, 40.26], [-4.64, 2.96, 40.26], [-2.33, 3.85, 39.52], [-1.66, 0.75, 39.53], [-4.83, 1.75, 39.41], [-3.63, 1.58, 38.56], [-7.92, -3.54, 38.55], [-1.3, 0.28, 37.1], [-2.68, 4.32, 37.1], [-8.24, -3.11, 36.21], [-3.31, 1.14, 36.21], [-3.89, 4.48, 36.25], [-7.48, -5.25, 35.39], [-4.08, 3.28, 35.39], [-1.24, 3.82, 33.89], [-2.75, 0.76, 33.9], [-0.47, 1.68, 33.07], [-3.51, 2.9, 33.08], [-6.72, 3.94, 33.04], [-5.52, 3.77, 32.19], [-7.92, 4.11, 32.18], [-3.22, 2.42, 30.7], [-0.81, 2.23, 30.75], [-6.45, -5.21, 29.79], [-5.14, 3.33, 29.76], [-2.0, 2.32, 29.85], [-1.86, 3.51, 28.99], [-2.1, 1.1, 29.0], [-7.21, -4.52, 27.39], [-4.32, 2.89, 27.02], [-2.24, 3.63, 26.46], [-1.26, 0.69, 26.58], [-4.73, 1.47, 26.76], [-3.56, 0.67, 26.3], [-7.61, -2.59, 25.9], [-5.07, -2.96, 43.61], [-4.55, 6.48, 43.6], [-2.65, 5.62, 42.62], [-6.98, -2.13, 42.63], [-3.87, -3.17, 42.77], [-3.66, -1.96, 41.89], [-5.98, 5.45, 41.92], [-3.13, 6.01, 40.26], [-6.53, -2.51, 40.26], [-4.22, -1.61, 39.52], [-5.44, 5.12, 39.53], [-6.72, -3.71, 39.41], [-5.52, -3.88, 38.56], [-4.14, 7.39, 38.55], [-5.08, 4.65, 37.1], [-4.57, -1.15, 37.1], [-2.56, -2.01, 36.21], [-5.21, -4.32, 36.21], [-5.78, -0.98, 36.25], [-3.7, 5.68, 35.39], [-5.98, -2.18, 35.39], [-3.14, -1.64, 33.89], [-6.53, 5.14, 33.9], [-4.26, 6.05, 33.07], [-5.4, -2.56, 33.08], [-1.05, 5.03, 33.04], [-7.41, -1.7, 32.19], [-2.24, 5.2, 32.18], [-5.09, -3.12, 30.74], [-4.59, 6.3, 30.76], [-2.54, 5.67, 29.81], [-7.15, -2.06, 29.87], [-3.88, -3.29, 29.9], [-3.62, -2.08, 29.09], [-5.98, 5.37, 28.99], [-2.59, 5.92, 27.46], [-6.12, -2.38, 27.77], [-4.05, -1.57, 26.74], [-5.57, 4.78, 26.59], [-6.6, -3.33, 26.73], [-5.47, -3.75, 25.87], [-4.23, 6.82, 25.94]], "largest_force_eV_per_A": 0.064}, "notes_on_the_results": {"warnings": ["Alone, the slab of Ag₂SO₄ has rearranged, moving an atom of O by 1.4 Å. Its bare levels are that slab's, and the work is measured against it."]}, "run_times": ["structure search with the learned potential PET-MAD and D3 (252 atoms): 1,416 s on 16 vCPUs (AMD EPYC).", "r²SCAN+rVV10 potentials and edges of a bulk crystal in our DFT code, 2 runs (6 to 14 atoms): 7 to 11 s each on 16 vCPUs (AMD EPYC).", "HSE06 band edges of a bulk crystal in our DFT code, 2 runs (6 to 14 atoms): 9 to 24 s each on 16 vCPUs (AMD EPYC).", "r²SCAN+rVV10 relaxation of a slab in our DFT code, 3 runs (126 to 252 atoms): 29 to 395 s each on 16 vCPUs (AMD EPYC).", "r²SCAN+rVV10 single point of a slab in our DFT code (252 atoms): 280 s on 60 vCPUs (AMD EPYC).", "r²SCAN+rVV10 single point of a slab in our DFT code, 2 runs (126 atoms): 89 to 185 s each on 16 vCPUs (AMD EPYC)."]}